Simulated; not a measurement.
{"formula": "RaTa2O6", "space_group": "Pbam", "property": "orbital make-up of the electronic states", "method": {"name": "r²SCAN, with Löwdin's projections of the states", "program": "our DFT code", "known_error": "In our tests on 61 crystals, our DFT code and VASP agreed within 0.05 eV on a centre and 1 point on a share nine times in ten, but another choice of orbitals often changes a share by 10 to 60% of itself, and typically moves a centre by 0.1 eV, or by 0.3 for an early metal's d and 0.7 for a metal's p."}, "notes": ["Our DFT code projects the states on free atoms' orbitals, made orthogonal by Löwdin's method, and our own script averages over energy, so counts and shares are approximate.", "A shell's centre is the mean energy of the middle 80% of its filled states, over all its element's atoms, and its marks are the means around their 10% and 90% points. Its count includes its share of the bonds, so a formally empty shell has one too.", "What a shell has below the lowest energy that is counted, as in the 2s bands of N, O and F, is left out, so its count can be short.", "Energies are from the valence-band top, and states are counted down to −12 eV. A shell may have gaps between its marks, so its centre is a mean and needn't be a level. Weight in a distant band can pull a mark far out, and the centre too.", "The shares of the highest filled and the lowest empty state are means over any states that are degenerate with them. Those within 0.3 eV can differ, since a flatter band nearby can outweigh that state.", "The rest of the states lies in shells that aren't named, such as most elements' outer s, or in no orbital, as between the atoms. Most metals' empty p shells aren't projected on, so their neighbours' counts and shares take in part of that weight.", "The empty d shell of Ra is projected on for the shares, and not for the counts.", "The d shell of Ra is wide enough to take in part of the neighbours' states, so its weight in the filled states can be too high.", "These states are calculated without spin–orbit coupling, which would split Ta 5d.", "The remaining notes are on the crystal's structure and ground state.", "Nearly all the compounds of Ra from which the hull is built are copies of like elements' compounds, so a missing competing phase is likelier than usual.", "In a wide-gap oxide of Ti, V, Nb, Ta, Mo or W, the gap in r²SCAN is typically 0 to 15% below the measured edge of absorption, by our tests."], "values": {"filled_shells": {"Ta 5d": {"electrons_per_atom": 2.3, "centre_eV": -3.79, "lower_mark_eV": -5.2, "upper_mark_eV": -2.0}, "O 2p": {"electrons_per_atom": 5.0, "centre_eV": -2.42, "lower_mark_eV": -4.8, "upper_mark_eV": -0.7}}, "shares_within_0.3_eV_of_the_valence_band_top_percent": {"O 2p": 98, "Ra 6d": 1, "the rest": 1}, "shares_within_0.3_eV_of_the_conduction_band_bottom_percent": {"Ta 5d": 89, "O 2p": 9, "Ra 6d": 1, "the rest": 1}, "shares_of_the_highest_filled_state_percent": {"O 2p": 99, "the rest": 1}, "shares_of_the_lowest_empty_state_percent": {"Ta 5d": 89, "O 2p": 9, "the rest": 1}}, "structure": {"cell": {"a": 6.213, "b": 10.467, "c": 3.933}, "sites": [["Ra", "2a", 0, 0, 0], ["Ta", "4h", 0.0471, 0.3496, 0.5], ["O", "4g", 0.0788, 0.3442, 0], ["O", "4h", 0.1291, 0.7997, 0.5], ["O", "4h", 0.1913, 0.5337, 0.5]], "relaxed_in": "r²SCAN", "starting_structure": "a guess, made by putting other elements into another crystal's structure, with its cell estimated from like compounds, by learned potentials and a fit to DFT's volumes"}, "ground_state": {"method": "r²SCAN", "program": "our DFT code", "energy_above_hull_meV_per_atom": 0, "magnetic_order": "none"}, "notes_on_the_results": {"notes": ["The remaining notes are on the crystal's structure and ground state.", "The crystal's relaxation began in space group P2_1/c with 18 atoms in the primitive cell, and ended within 0.03 Å of the higher symmetry of space group Pbam."]}, "run_times": {"this_property": ["Our DFT code, r²SCAN single point with density of states, 2 runs (18 atoms, 84 k-points, 756-point k-mesh for the density of states): 42 to 45 s each on 16 vCPUs (Intel Xeon).", "Of these, the runs added for the analysis of the shells (methods run: r²SCAN) used 12 vCPU-minutes.", "Of these, the runs added for the analysis of the band edges (methods run: r²SCAN) used 11 vCPU-minutes.", "A calculation may also rest on runs that weren't added for it."]}}